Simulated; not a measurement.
{"material": "Amm2 KNbO₃(010) on Pnma GdGaO₃(001)", "family": "junctions of semiconductors and insulators", "design": {"substrate": "GdGaO3", "film": "KNbO3", "fit": 1}, "method": "One abrupt interface between two stoichiometric slabs in vacuum, at 0 K, with the film strained to the substrate. Indices are on the axes of each space group's standard setting. Each crystal was relaxed beforehand in r²SCAN+rVV10 in VASP. The learned potential PET-MAD ranked its faces and endings, and with D3 chose the arrangement, and but for magnetic metals and some other magnets set the film's thinning and inner displacements and each slab's far face, which DFT holds as they are. r²SCAN+rVV10 in our DFT code (PAW, 480 eV, dipole correction) relaxed up to 6 Å on each side of the interface, and the same atoms of each slab alone, for up to three pairs of endings. The values are those of the pair with the highest work of separation less the cost of its two cuts, which is the potential's less what the bare slabs gain in DFT. Band edges are those of the unstrained bulk crystals in HSE06, plus any spin–orbit shift from r²SCAN in VASP, lined up by the atoms' potentials in each slab's middle, and followed to the interface along any field there.", "check_against_measurements": {"summary": "The valence offsets were compared with published measurements on 103 pairs, whatever face was measured, and the conduction offsets on 40, many of them derived from measured gaps. They were 0.91 and 0.93 eV off (root mean square). Half of the valence offsets were within 0.38 eV, but 19 missed by over 1 eV, and the worst by 3.9 eV. Sorted afterwards, those with a face that is said to be made neutral by a partly filled plane, or with a warning of a field, did no better than predicting no change, and those with a gap of over 6 eV were about 1.2 eV off. The work and the dipole are unchecked. About a fifth of the library was added after this comparison: most of its magnets, ordered alloys and semimetals, every crystal of over 24 atoms, and those with Pr, Nd or a noble gas.", "properties": {"valence offset": {"bar": "missed, with a mean error in a change of 0.92 eV, against a bar of 0.35 and 1.76 for predicting no change", "least_change_taken_as_resolved": "0.95 eV"}, "conduction offset": {"bar": "missed, with a mean error in a change of 0.70 eV, against a bar of 0.35 and 1.42 for predicting no change", "least_change_taken_as_resolved": "0.95 eV"}}}, "known_limit": "Where our DFT code holds a lanthanide's 4f shell in the core, it uses pslibrary's PAW files with an added f projector. That projector was set by agreement with VASP, so a repeat in VASP isn't wholly independent.", "warnings": ["The 4f electrons of Gd are held in the core, as for a trivalent atom, by pslibrary's PAW files with an added f projector that was set by agreement with VASP.", "Nothing tests how far the two crystals would react in time, or whether this interface could be grown. Other faces, endings or oxygen contents can give very different values."], "caution": "Some of these results are doubtful; see the notes after them.", "substrate": {"formula": "GdGaO3", "space_group": "Pnma", "lattice_lengths_A": [5.528, 7.578, 5.285], "face": "(001)", "cells_in_the_ending": 1, "outer_planes_before_relaxing": "O₂, O at 0.5 Å, Gd₂Ga₂ at 1.0 Å, O at 1.6 Å", "on_the_relaxed_bare_face": "each element's outermost atom lies at a depth of 0.0 Å for O, 0.8 Å for Gd and 0.9 Å for Ga", "hse06_gap_eV": 5.82, "r2scan_rvv10_gap_without_spin_orbit_coupling_eV": 4.77, "spin_orbit_coupling_included": true, "bare_ionisation_energy_eV": 7.56, "bare_electron_affinity_eV": 1.74}, "film": {"formula": "KNbO3", "space_group": "Amm2", "lattice_lengths_A": [3.965, 5.683, 5.701], "face": "(010)", "cells_in_the_ending": 1, "outer_planes_before_relaxing": "O, KNbO at 1.4 Å, O₂ at 2.8 Å (the cut goes through a plane of O₂, and leaves it partly filled, with O)", "on_the_relaxed_bare_face": "each element's outermost atom lies at a depth of 0.0 Å for O, 1.1 Å for K and 1.3 Å for Nb", "note": "The lattice lengths are the unstrained crystal's, and the bare levels the strained film's.", "hse06_gap_eV": 3.29, "r2scan_rvv10_gap_without_spin_orbit_coupling_eV": 2.38, "spin_orbit_coupling_included": true, "bare_ionisation_energy_eV": 8.02, "bare_electron_affinity_eV": 4.73}, "fit": "2 cells of KNbO₃(010) on 1 of GdGaO₃(001), with [001] along [100], in 41.9 Å² and 140 atoms; the film is strained by −3.0% and −4.4% in the plane and +3.3% along its normal", "values": {"valence_offset_eV": -0.4, "conduction_offset_eV": -2.93, "work_of_separation_J_per_m2": 2.68, "shortest_distance_across_A": 1.97, "interface_dipole_eV": 0.06, "alignment": "staggered (type II), with the lower conduction edge in KNbO₃ and the higher valence edge in GdGaO₃"}, "standard_errors": {}, "definitions": {"valence_offset_eV": "The film's valence edge less the substrate's.", "conduction_offset_eV": "The film's conduction edge less the substrate's.", "work_of_separation_J_per_m2": "The energy to part the interface into two relaxed slabs, with the film still strained.", "shortest_distance_across_A": "The shortest distance between an atom of the substrate and one of the film.", "interface_dipole_eV": "How far joining raises the film's levels against the substrate's, from where a common vacuum level puts them."}, "search": ["the learned potential PET-MAD, with D3's dispersion, relaxed 32 placings, and has a work of separation of 2.61 J/m² for this one", "GdGaO₃ ends, before relaxing and in one cell of its face, in O₂, O at 0.5 Å, Gd₂Ga₂ at 1.0 Å, O at 1.6 Å", "KNbO₃ ends, before relaxing and in one cell of its face, in O, KNbO at 1.4 Å, O₂ at 2.8 Å (the cut goes through a plane of O₂, and leaves it partly filled, with O)", "the potential has no spin, and was given Y in place of Gd"], "other_endings": [], "bonding": "shortest distance across 1.97 Å (O–Ga, the film's atom first); contacts within 1.17 times their covalent radii and 0.7 Å of both atoms' shortest: O–Ga 4.8 per nm² at 1.97 Å, Nb–O 4.8 per nm² at 2.09 Å, O–Gd 9.5 per nm² at 2.45–3.05 Å, K–O 2.4 per nm² at 2.50 Å", "structure": {"cell_A": [[5.528, 0.0, 0.0], [0.0, 7.578, 0.0], [0.0, 0.0, 51.84]], "symbols": "O O O Gd Ga Ga Gd O O O O O O Gd Ga Ga Gd O O O O O O Gd Ga Ga Gd O O O O O O Gd Ga Ga Gd O O O O O O Gd Ga Ga Gd O O O O O O Gd Ga Ga Gd O O O O O O Gd Ga Ga Gd O O O O K Nb O O O K Nb O O O K Nb O O O K Nb O O O K Nb O O O K Nb O O O K Nb O O O K Nb O O O K Nb O O O K Nb O O O K Nb O O O K Nb O O O K Nb O O O K Nb O O", "substrate_atoms": 70, "positions_from_the_learned_potential_A": [[1.83, 3.61, 6.79], [1.83, 0.18, 6.79], [0.12, 5.68, 7.2], [2.92, 1.9, 7.56], [0.16, 7.55, 7.69], [0.17, 3.82, 7.69], [2.43, 5.69, 7.59], [5.22, 1.9, 7.87], [3.9, 4.18, 8.64], [3.9, 7.19, 8.64], [1.07, 4.14, 9.35], [1.08, 7.22, 9.35], [2.54, 1.89, 9.7], [5.15, 5.68, 10.13], [2.78, 7.57, 10.25], [2.78, 3.8, 10.25], [0.34, 1.89, 10.36], [2.97, 5.68, 10.81], [4.41, 3.35, 11.31], [4.41, 0.44, 11.3], [1.66, 3.4, 11.84], [1.66, 0.39, 11.84], [0.17, 5.68, 12.36], [3.11, 1.89, 12.8], [0.0, 0.0, 12.89], [0.0, 3.79, 12.89], [2.42, 5.68, 12.98], [5.36, 1.89, 13.42], [3.87, 4.18, 13.94], [3.87, 7.19, 13.94], [1.11, 4.18, 14.48], [1.11, 7.19, 14.48], [2.6, 1.89, 15.0], [5.18, 5.68, 15.44], [2.76, 0.0, 15.53], [2.76, 3.79, 15.53], [0.35, 1.89, 15.62], [2.93, 5.68, 16.06], [4.42, 3.4, 16.58], [4.42, 0.39, 16.58], [1.66, 3.4, 17.13], [1.66, 0.39, 17.13], [0.17, 5.68, 17.65], [3.11, 1.89, 18.08], [0.0, 0.0, 18.17], [0.0, 3.79, 18.17], [2.42, 5.68, 18.26], [5.36, 1.89, 18.7], [3.85, 4.19, 19.17], [3.85, 7.17, 19.17], [1.1, 4.21, 19.75], [1.1, 7.16, 19.75], [2.57, 1.89, 20.24], [5.17, 5.68, 20.69], [2.76, 7.58, 20.77], [2.76, 3.79, 20.77], [0.37, 1.89, 20.95], [2.96, 5.68, 21.31], [4.44, 3.44, 21.77], [4.44, 0.34, 21.77], [1.72, 3.41, 22.37], [1.72, 0.38, 22.37], [0.22, 5.68, 22.89], [3.15, 1.89, 23.31], [5.52, 7.57, 23.4], [5.52, 3.8, 23.4], [2.48, 5.68, 23.47], [5.38, 1.89, 23.66], [3.86, 4.05, 24.49], [3.86, 7.31, 24.49], [1.34, 3.78, 45.05], [5.47, 1.88, 43.98], [2.5, 3.78, 43.72], [3.0, 1.88, 43.91], [1.39, 3.78, 42.27], [4.2, 3.78, 42.31], [2.69, 1.89, 40.8], [5.33, 3.78, 40.83], [0.11, 1.88, 40.81], [4.13, 3.78, 39.4], [1.37, 3.77, 39.33], [5.44, 1.89, 37.89], [2.56, 3.8, 37.9], [2.87, 1.89, 37.9], [1.37, 3.78, 36.46], [4.14, 3.77, 36.4], [2.68, 1.89, 34.96], [5.33, 3.8, 34.96], [0.1, 1.89, 34.96], [4.13, 3.78, 33.53], [1.37, 3.77, 33.46], [5.44, 1.89, 32.02], [2.56, 3.8, 32.03], [2.87, 1.89, 32.03], [1.35, 3.83, 30.59], [4.12, 3.83, 30.49], [2.68, 1.89, 29.17], [5.35, 3.77, 29.08], [0.1, 1.89, 29.23], [4.15, 3.64, 27.62], [1.41, 3.63, 27.62], [5.47, 1.89, 26.17], [2.6, 3.8, 26.17], [2.79, 1.89, 25.69], [1.24, 4.11, 24.89], [1.34, 7.57, 45.05], [5.47, 5.67, 43.98], [2.5, 7.57, 43.72], [3.0, 5.67, 43.91], [1.39, 7.57, 42.27], [4.2, 7.57, 42.31], [2.69, 5.67, 40.8], [5.33, 7.57, 40.83], [0.11, 5.67, 40.81], [4.13, 7.57, 39.4], [1.37, 7.56, 39.33], [5.44, 5.68, 37.89], [2.56, 0.02, 37.9], [2.87, 5.68, 37.9], [1.37, 7.57, 36.46], [4.14, 7.56, 36.4], [2.68, 5.68, 34.96], [5.33, 0.02, 34.96], [0.1, 5.68, 34.96], [4.13, 7.57, 33.53], [1.37, 7.56, 33.46], [5.44, 5.68, 32.02], [2.56, 0.02, 32.03], [2.87, 5.68, 32.03], [1.36, 7.53, 30.6], [4.12, 7.53, 30.49], [2.67, 5.68, 29.11], [5.35, 0.01, 29.08], [0.09, 5.68, 28.94], [4.15, 0.15, 27.62], [1.41, 0.15, 27.62], [5.36, 5.68, 26.25], [2.6, 7.57, 26.17], [2.83, 5.68, 26.43], [1.24, 7.26, 24.89]], "relaxed_positions_A": [[1.83, 3.61, 6.79], [1.83, 0.18, 6.79], [0.12, 5.68, 7.2], [2.92, 1.9, 7.56], [0.16, 7.55, 7.69], [0.17, 3.82, 7.69], [2.43, 5.69, 7.59], [5.22, 1.9, 7.87], [3.9, 4.18, 8.64], [3.9, 7.19, 8.64], [1.07, 4.14, 9.35], [1.08, 7.22, 9.35], [2.54, 1.89, 9.7], [5.15, 5.68, 10.13], [2.78, 7.57, 10.25], [2.78, 3.8, 10.25], [0.34, 1.89, 10.36], [2.97, 5.68, 10.81], [4.41, 3.35, 11.31], [4.41, 0.44, 11.3], [1.66, 3.4, 11.84], [1.66, 0.39, 11.84], [0.17, 5.68, 12.36], [3.11, 1.89, 12.8], [0.0, 0.0, 12.89], [0.0, 3.79, 12.89], [2.42, 5.68, 12.98], [5.36, 1.89, 13.42], [3.87, 4.18, 13.94], [3.87, 7.19, 13.94], [1.11, 4.18, 14.48], [1.11, 7.19, 14.48], [2.6, 1.89, 15.0], [5.18, 5.68, 15.44], [2.76, 0.0, 15.53], [2.76, 3.79, 15.53], [0.35, 1.89, 15.62], [2.93, 5.68, 16.06], [4.42, 3.4, 16.58], [4.42, 0.39, 16.58], [1.66, 3.4, 17.13], [1.66, 0.39, 17.13], [0.17, 5.68, 17.65], [3.11, 1.89, 18.08], [0.0, 0.0, 18.17], [0.0, 3.79, 18.17], [2.42, 5.68, 18.26], [5.36, 1.89, 18.7], [3.87, 4.18, 19.21], [3.87, 7.19, 19.21], [1.1, 4.18, 19.76], [1.1, 7.19, 19.76], [2.6, 1.89, 20.3], [5.18, 5.68, 20.71], [2.76, 7.58, 20.79], [2.76, 3.79, 20.79], [0.35, 1.89, 20.95], [2.92, 5.68, 21.29], [4.41, 3.46, 21.84], [4.41, 0.33, 21.84], [1.7, 3.45, 22.4], [1.7, 0.34, 22.4], [0.18, 5.68, 22.96], [3.13, 1.89, 23.34], [5.52, 7.57, 23.45], [5.52, 3.8, 23.45], [2.49, 5.68, 23.47], [5.4, 1.89, 23.71], [3.87, 4.05, 24.57], [3.87, 7.32, 24.57], [1.37, 3.78, 45.09], [5.5, 1.88, 44.01], [2.53, 3.78, 43.76], [3.03, 1.88, 43.94], [1.42, 3.78, 42.3], [4.23, 3.78, 42.34], [2.72, 1.89, 40.83], [5.36, 3.78, 40.86], [0.14, 1.88, 40.84], [4.17, 3.78, 39.43], [1.4, 3.77, 39.36], [5.47, 1.89, 37.93], [2.59, 3.81, 37.93], [2.9, 1.89, 37.93], [1.4, 3.78, 36.49], [4.17, 3.77, 36.43], [2.71, 1.89, 34.99], [5.36, 3.81, 34.99], [0.13, 1.89, 34.99], [4.17, 3.78, 33.56], [1.4, 3.77, 33.49], [5.47, 1.89, 32.06], [2.59, 3.81, 32.06], [2.9, 1.89, 32.06], [1.37, 3.83, 30.64], [4.15, 3.82, 30.54], [2.7, 1.9, 29.21], [5.37, 3.77, 29.12], [0.11, 1.89, 29.29], [4.15, 3.64, 27.67], [1.41, 3.64, 27.68], [5.47, 1.89, 26.21], [2.61, 3.8, 26.21], [2.78, 1.89, 25.76], [1.25, 4.1, 24.94], [1.37, 7.57, 45.09], [5.5, 5.67, 44.01], [2.53, 7.57, 43.76], [3.03, 5.67, 43.94], [1.42, 7.57, 42.3], [4.23, 7.57, 42.34], [2.72, 5.68, 40.83], [5.36, 7.57, 40.86], [0.14, 5.67, 40.84], [4.17, 7.57, 39.43], [1.4, 7.56, 39.36], [5.47, 5.68, 37.93], [2.59, 0.02, 37.93], [2.9, 5.68, 37.93], [1.4, 7.57, 36.49], [4.17, 7.56, 36.43], [2.71, 5.68, 34.99], [5.36, 0.02, 34.99], [0.13, 5.68, 34.99], [4.17, 7.57, 33.56], [1.4, 7.56, 33.49], [5.47, 5.68, 32.06], [2.59, 0.02, 32.06], [2.9, 5.68, 32.06], [1.38, 7.54, 30.64], [4.15, 7.54, 30.54], [2.69, 5.68, 29.15], [5.37, 0.02, 29.12], [0.09, 5.68, 29.0], [4.15, 0.15, 27.67], [1.41, 0.15, 27.68], [5.36, 5.68, 26.3], [2.61, 7.56, 26.21], [2.83, 5.68, 26.5], [1.25, 7.27, 24.94]], "largest_force_eV_per_A": 0.074}, "notes_on_the_results": {"warnings": ["The slab of KNbO₃ carries a field, by which its levels are put 0.14 eV lower at the interface than in its middle. The values are less sure for that.", "In the slab of KNbO₃, the elements' potentials have shifted from the bulk's by amounts that differ by 0.48 eV, and their mean places its edges.", "KNbO₃'s bare levels, and so the dipole, are those of its partly filled plane, and may be far from a real surface's. So may the line-up, where the crystals hardly bond."]}, "run_times": ["structure search with the learned potential PET-MAD and D3 (140 atoms): 372 s on 16 vCPUs (AMD EPYC).", "r²SCAN+rVV10 potentials and edges of a bulk crystal in our DFT code (20 atoms): 6 s on 16 vCPUs (AMD EPYC).", "HSE06 band edges of a bulk crystal in our DFT code (20 atoms): 21 s on 60 vCPUs (AMD EPYC).", "r²SCAN+rVV10 potentials and edges of a bulk crystal in our DFT code (5 atoms): 8 s on 16 vCPUs (Intel Xeon).", "HSE06 band edges of a bulk crystal in our DFT code (5 atoms): 6 s on 16 vCPUs (AMD EPYC).", "r²SCAN+rVV10 relaxation of a slab in our DFT code, 2 runs (70 to 140 atoms): 107 to 1,665 s each on 16 vCPUs (AMD EPYC, Intel Xeon).", "r²SCAN+rVV10 single point of a slab in our DFT code, 2 runs (70 to 140 atoms): 79 to 422 s each on 16 vCPUs (AMD EPYC).", "r²SCAN+rVV10 relaxation of a slab in our DFT code (70 atoms): 51 s on 16 vCPUs (Intel Xeon).", "r²SCAN+rVV10 single point of a slab in our DFT code (70 atoms): 66 s on 16 vCPUs (Intel Xeon)."]}